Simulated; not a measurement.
{"series": "The (10-10) films of WC (WC type) whose faces are the two unlike sides of one cut, with the upper ending in C", "what_changes": "the thickness", "about": "These values are gathered from the members' own records, and the series may have further members that aren't given here. A pair of members is compared in the methods that have both. The methods disagree on it if two put it in opposite orders, each by more than any stated margin, and it's otherwise too close to tell if one is within that margin. Signs are counted likewise. A percentage is null where the mean size is within the margin. Agreement between methods doesn't show that they're right.", "quantities": [{"quantity": "the ballistic conductance per area along [0001], in 1/(fΩ m²)", "methods_and_checks": ["Plane-wave DFT in VASP, for perfect, free-standing cuts through the crystal, relaxed in r²SCAN in their shortest repeat, and scaled to each other method's lattice. PBEsol+SOC has spin–orbit coupling. Sizes are nominal. The ballistic conductance counts the open channels at 300 K, and isn't a resistivity. It hasn't been checked against measurements."], "members": [{"member": "0.51 nm, of W2C2", "note": "It has moments in r²SCAN, unlike the bulk in these runs. r²SCAN tends to overestimate a metal's moments, so they may be too large or spurious. The methods differ by over half on the largest moment, which is part of their spread. PBEsol's state has some spin, which PBEsol+SOC leaves out, so their difference needn't have the size, or even the sign, of spin–orbit coupling's own effect.", "r²SCAN": 1.09, "PBEsol": 1.33, "RPBE": 1.27, "PBEsol+SOC": 1.16}, {"member": "0.76 nm, of W3C3", "note": "A start with moments didn't settle or gave no result, so a lower magnetic state may be missed. It has moments in r²SCAN, unlike the bulk in these runs. r²SCAN tends to overestimate a metal's moments, so they may be too large or spurious. The methods differ by over half on the largest moment, which is part of their spread.", "r²SCAN": 0.899, "PBEsol": 1.03, "RPBE": 0.986, "PBEsol+SOC": 0.945}, {"member": "1.26 nm, of W5C5", "note": "It has moments in r²SCAN, unlike the bulk in these runs. r²SCAN tends to overestimate a metal's moments, so they may be too large or spurious. The methods differ by over half on the largest moment, which is part of their spread. In r²SCAN two starts ended in different states of the spins. ", "r²SCAN": 0.557, "PBEsol": 0.656, "RPBE": 0.624, "PBEsol+SOC": 0.616}, {"member": "1.77 nm, of W7C7", "note": "It has moments in r²SCAN, unlike the bulk in these runs. r²SCAN tends to overestimate a metal's moments, so they may be too large or spurious. The methods differ by over half on the largest moment, which is part of their spread. In r²SCAN two starts ended in different states of the spins. ", "r²SCAN": 0.445, "PBEsol": 0.524, "RPBE": 0.497, "PBEsol+SOC": 0.495}, {"member": "3.03 nm, of W12C12", "note": "It has moments in r²SCAN, unlike the bulk in these runs. r²SCAN tends to overestimate a metal's moments, so they may be too large or spurious. The methods differ by over half on the largest moment, which is part of their spread. In r²SCAN two starts ended in different states of the spins. ", "r²SCAN": 0.359, "PBEsol": 0.411, "RPBE": 0.384, "PBEsol+SOC": 0.378}], "agreement": {"margin": 0.007, "all methods": {"on_each_member's_sign": {"agree": 5, "disagree": 0}, "on_each_pair's_order": {"agree": 10, "disagree": 0}}, "PBEsol against r²SCAN": {"on_each_member's_sign": {"agree": 5, "disagree": 0}, "on_each_pair's_order": {"agree": 10, "disagree": 0}, "mean_difference": 0.12, "mean_absolute_difference_as_percent_of_the_mean_size": 17.9, "mean_absolute_difference_in_changes_between_members_as_percent_of_their_mean_size": 22.3}, "RPBE against r²SCAN": {"on_each_member's_sign": {"agree": 5, "disagree": 0}, "on_each_pair's_order": {"agree": 10, "disagree": 0}, "mean_difference": 0.0822, "mean_absolute_difference_as_percent_of_the_mean_size": 12.3, "mean_absolute_difference_in_changes_between_members_as_percent_of_their_mean_size": 18.0}, "PBEsol+SOC against r²SCAN": {"on_each_member's_sign": {"agree": 5, "disagree": 0}, "on_each_pair's_order": {"agree": 10, "disagree": 0}, "mean_difference": 0.0488, "mean_absolute_difference_as_percent_of_the_mean_size": 7.3, "mean_absolute_difference_in_changes_between_members_as_percent_of_their_mean_size": 6.0}}}, {"quantity": "the ballistic conductance per area along [1-210], in 1/(fΩ m²)", "methods_and_checks": ["Plane-wave DFT in VASP, for perfect, free-standing cuts through the crystal, relaxed in r²SCAN in their shortest repeat, and scaled to each other method's lattice. PBEsol+SOC has spin–orbit coupling. Sizes are nominal. The ballistic conductance counts the open channels at 300 K, and isn't a resistivity. It hasn't been checked against measurements."], "members": [{"member": "0.51 nm, of W2C2", "note": "It has moments in r²SCAN, unlike the bulk in these runs. r²SCAN tends to overestimate a metal's moments, so they may be too large or spurious. The methods differ by over half on the largest moment, which is part of their spread. PBEsol's state has some spin, which PBEsol+SOC leaves out, so their difference needn't have the size, or even the sign, of spin–orbit coupling's own effect.", "r²SCAN": 1.29, "PBEsol": 1.55, "RPBE": 1.46, "PBEsol+SOC": 1.42}, {"member": "0.76 nm, of W3C3", "note": "A start with moments didn't settle or gave no result, so a lower magnetic state may be missed. It has moments in r²SCAN, unlike the bulk in these runs. r²SCAN tends to overestimate a metal's moments, so they may be too large or spurious. The methods differ by over half on the largest moment, which is part of their spread.", "r²SCAN": 1.04, "PBEsol": 1.19, "RPBE": 1.13, "PBEsol+SOC": 1.13}, {"member": "1.26 nm, of W5C5", "note": "It has moments in r²SCAN, unlike the bulk in these runs. r²SCAN tends to overestimate a metal's moments, so they may be too large or spurious. The methods differ by over half on the largest moment, which is part of their spread. In r²SCAN two starts ended in different states of the spins. ", "r²SCAN": 0.679, "PBEsol": 0.767, "RPBE": 0.737, "PBEsol+SOC": 0.741}, {"member": "1.77 nm, of W7C7", "note": "It has moments in r²SCAN, unlike the bulk in these runs. r²SCAN tends to overestimate a metal's moments, so they may be too large or spurious. The methods differ by over half on the largest moment, which is part of their spread. In r²SCAN two starts ended in different states of the spins. ", "r²SCAN": 0.532, "PBEsol": 0.599, "RPBE": 0.571, "PBEsol+SOC": 0.588}, {"member": "3.03 nm, of W12C12", "note": "It has moments in r²SCAN, unlike the bulk in these runs. r²SCAN tends to overestimate a metal's moments, so they may be too large or spurious. The methods differ by over half on the largest moment, which is part of their spread. In r²SCAN two starts ended in different states of the spins. ", "r²SCAN": 0.41, "PBEsol": 0.464, "RPBE": 0.433, "PBEsol+SOC": 0.44}], "agreement": {"margin": 0.008, "all methods": {"on_each_member's_sign": {"agree": 5, "disagree": 0}, "on_each_pair's_order": {"agree": 10, "disagree": 0}}, "PBEsol against r²SCAN": {"on_each_member's_sign": {"agree": 5, "disagree": 0}, "on_each_pair's_order": {"agree": 10, "disagree": 0}, "mean_difference": 0.124, "mean_absolute_difference_as_percent_of_the_mean_size": 15.7, "mean_absolute_difference_in_changes_between_members_as_percent_of_their_mean_size": 21.8}, "RPBE against r²SCAN": {"on_each_member's_sign": {"agree": 5, "disagree": 0}, "on_each_pair's_order": {"agree": 10, "disagree": 0}, "mean_difference": 0.076, "mean_absolute_difference_as_percent_of_the_mean_size": 9.6, "mean_absolute_difference_in_changes_between_members_as_percent_of_their_mean_size": 15.2}, "PBEsol+SOC against r²SCAN": {"on_each_member's_sign": {"agree": 5, "disagree": 0}, "on_each_pair's_order": {"agree": 10, "disagree": 0}, "mean_difference": 0.0736, "mean_absolute_difference_as_percent_of_the_mean_size": 9.3, "mean_absolute_difference_in_changes_between_members_as_percent_of_their_mean_size": 10.3}}}, {"quantity": "the excess energy over the bulk and any surplus element, for the nominal surface, as a mean of both faces, in J/m²", "methods_and_checks": ["Plane-wave DFT in VASP, for perfect, free-standing cuts through the crystal, relaxed in r²SCAN in their shortest repeat, and scaled to each other method's lattice. PBEsol+SOC has spin–orbit coupling. Sizes are nominal. The ballistic conductance counts the open channels at 300 K, and isn't a resistivity. It hasn't been checked against measurements."], "members": [{"member": "0.51 nm, of W2C2", "note": "It has moments in r²SCAN, unlike the bulk in these runs. r²SCAN tends to overestimate a metal's moments, so they may be too large or spurious. The methods differ by over half on the largest moment, which is part of their spread. PBEsol's state has some spin, which PBEsol+SOC leaves out, so their difference needn't have the size, or even the sign, of spin–orbit coupling's own effect.", "r²SCAN": 3.94, "PBEsol": 4.05, "RPBE": 3.46}, {"member": "0.76 nm, of W3C3", "note": "A start with moments didn't settle or gave no result, so a lower magnetic state may be missed. It has moments in r²SCAN, unlike the bulk in these runs. r²SCAN tends to overestimate a metal's moments, so they may be too large or spurious. The methods differ by over half on the largest moment, which is part of their spread.", "r²SCAN": 3.94, "PBEsol": 4.03, "RPBE": 3.45}, {"member": "1.26 nm, of W5C5", "note": "It has moments in r²SCAN, unlike the bulk in these runs. r²SCAN tends to overestimate a metal's moments, so they may be too large or spurious. The methods differ by over half on the largest moment, which is part of their spread. In r²SCAN two starts ended in different states of the spins. ", "r²SCAN": 3.91, "PBEsol": 4.0, "RPBE": 3.42}, {"member": "1.77 nm, of W7C7", "note": "It has moments in r²SCAN, unlike the bulk in these runs. r²SCAN tends to overestimate a metal's moments, so they may be too large or spurious. The methods differ by over half on the largest moment, which is part of their spread. In r²SCAN two starts ended in different states of the spins. ", "r²SCAN": 3.91, "PBEsol": 4.01, "RPBE": 3.42}, {"member": "3.03 nm, of W12C12", "note": "It has moments in r²SCAN, unlike the bulk in these runs. r²SCAN tends to overestimate a metal's moments, so they may be too large or spurious. The methods differ by over half on the largest moment, which is part of their spread. In r²SCAN two starts ended in different states of the spins. ", "r²SCAN": 3.91, "PBEsol": 4.01, "RPBE": 3.42}], "agreement": {"margin": 0.03, "all methods": {"on_each_member's_sign": {"agree": 5, "disagree": 0}, "on_each_pair's_order": {"agree": 0, "disagree": 0, "too_close_to_tell": 10}}, "PBEsol against r²SCAN": {"on_each_member's_sign": {"agree": 5, "disagree": 0}, "on_each_pair's_order": {"agree": 0, "disagree": 0, "too_close_to_tell": 10}, "mean_difference": 0.098, "mean_absolute_difference_as_percent_of_the_mean_size": 2.5, "mean_absolute_difference_in_changes_between_members_as_percent_of_their_mean_size": null}, "RPBE against r²SCAN": {"on_each_member's_sign": {"agree": 5, "disagree": 0}, "on_each_pair's_order": {"agree": 0, "disagree": 0, "too_close_to_tell": 10}, "mean_difference": -0.488, "mean_absolute_difference_as_percent_of_the_mean_size": 12.4, "mean_absolute_difference_in_changes_between_members_as_percent_of_their_mean_size": null}}}]}